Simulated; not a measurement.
{"series": "On surfaces of Al₂O₃ that end in a halide, a metal atom takes 2 CO", "what_changes": "the face or the site", "about": "These values are gathered from the members' own records, and the series may have further members that aren't given here. A pair of members is compared in the methods that have both. The methods disagree on it if two put it in opposite orders, each by more than any stated margin, and it's otherwise too close to tell if one is within that margin. Signs are counted likewise. A percentage is null where the mean size is within the margin. Agreement between methods doesn't show that they're right.", "quantities": [{"quantity": "the energy to take up the last ligand, in eV", "methods_and_checks": ["A model of a step in thermal atomic layer etching. Materials and reagents are varied systematically, so this pair needn't be a known or workable etch. Each value is the energy of its equation's right side less the left, so a large positive one is a very unfavourable step. What isn't in square brackets is a gas. Each gas is the one written molecule, though some would condense or form dimers, as those of Al and Ga do strongly. Plane-wave PAW DFT, with no zero-point terms. Learned potentials proposed the structures, r²SCAN+rVV10 converged them, and any other method is a single point on those. RPBE has no dispersion term, so can put a state that dispersion binds, as it does a large adsorbed molecule, far too high. This sort of step hasn't been checked against measurements on surfaces. With two or more ligands on the atom, one search alone can miss a far lower form. "], "members": [{"member": "amorphous Al₂O₃ with 7.2 F per nm²", "note": "[Al with 1 CO] + CO → [Al with 2 CO]. With 1 CO, 1 of the surface's own F has gone to a new site, and that state's energy includes this, on which the methods can differ much. With 2 CO, 1 of the surface's own O has changed site. That state's energy includes this, on which the methods can differ much. With 2 CO, the Al atom has moved 4.5 Å from its site. In r²SCAN+rVV10 the last CO's uptake costs energy. Only forms that hold it on this Al atom were counted, so that state may be a forced one, whose energy includes the cost of opening the site, or a lower form was missed. The bonds that tie the atom to the surface fall from 5 to 4. By a learned potential, the surface with 2 CO on its Al atom is metastable by about 0.9 eV. The whole face can rebuild to a lower form. Its own record lists a doubt.", "r²SCAN+rVV10": 0.35, "HSE06-D3(BJ)": 0.52, "rev-vdW-DF2": 0.56, "RPBE": 1.17, "ωB97M-V": 0.59}, {"member": "fluorinated α-Al₂O₃(0001), with 10.2 F per nm²", "note": "[Al with 1 CO] + CO → [Al with 2 CO]. It starts from a rebuilt surface, 0.97 eV below the prepared one in r²SCAN+rVV10, in which the Al atom has moved 5.5 Å and has 3 F and 3 O as neighbours. With 1 CO, 1 of the surface's own F has gone to a new site, and that state's energy includes this, on which the methods can differ much. With 2 CO, 1 of the surface's own F has gone to a new site, and that state's energy includes this, on which the methods can differ much. By a learned potential, the surface with 2 CO on its Al atom is metastable by about 0.2 eV. Its own record lists a doubt.", "r²SCAN+rVV10": -0.03, "HSE06-D3(BJ)": 0.02, "rev-vdW-DF2": 0.01, "RPBE": 0.39, "ωB97M-V": 0.09}, {"member": "fluorinated α-Al₂O₃(0001), with 15.3 F per nm²", "note": "One of its states wasn't found as a sound minimum, though it may have one."}], "agreement": {"margin": 0.03, "all methods but RPBE": {"on_each_member's_sign": {"agree": 1, "disagree": 0, "too_close_to_tell": 1}, "on_each_pair's_order": {"agree": 1, "disagree": 0}}, "all methods": {"on_each_member's_sign": {"agree": 1, "disagree": 0, "too_close_to_tell": 1}, "on_each_pair's_order": {"agree": 1, "disagree": 0}}, "HSE06-D3(BJ) against r²SCAN+rVV10": {"on_each_member's_sign": {"agree": 1, "disagree": 0, "too_close_to_tell": 1}, "on_each_pair's_order": {"agree": 1, "disagree": 0}, "mean_difference": 0.11, "mean_absolute_difference_as_percent_of_the_mean_size": 57.9, "mean_absolute_difference_in_changes_between_members_as_percent_of_their_mean_size": 31.6}, "rev-vdW-DF2 against r²SCAN+rVV10": {"on_each_member's_sign": {"agree": 1, "disagree": 0, "too_close_to_tell": 1}, "on_each_pair's_order": {"agree": 1, "disagree": 0}, "mean_difference": 0.125, "mean_absolute_difference_as_percent_of_the_mean_size": 65.8, "mean_absolute_difference_in_changes_between_members_as_percent_of_their_mean_size": 44.7}, "ωB97M-V against r²SCAN+rVV10": {"on_each_member's_sign": {"agree": 1, "disagree": 0, "too_close_to_tell": 1}, "on_each_pair's_order": {"agree": 1, "disagree": 0}, "mean_difference": 0.18, "mean_absolute_difference_as_percent_of_the_mean_size": 94.7, "mean_absolute_difference_in_changes_between_members_as_percent_of_their_mean_size": 31.6}, "RPBE against r²SCAN+rVV10": {"on_each_member's_sign": {"agree": 1, "disagree": 0, "too_close_to_tell": 1}, "on_each_pair's_order": {"agree": 1, "disagree": 0}, "mean_difference": 0.62, "mean_absolute_difference_as_percent_of_the_mean_size": 326.3, "mean_absolute_difference_in_changes_between_members_as_percent_of_their_mean_size": 105.3}}}, {"quantity": "the energy for the atom to leave with its ligands, in eV", "methods_and_checks": ["A model of a step in thermal atomic layer etching. Materials and reagents are varied systematically, so this pair needn't be a known or workable etch. Each value is the energy of its equation's right side less the left, so a large positive one is a very unfavourable step. What isn't in square brackets is a gas. Each gas is the one written molecule, though some would condense or form dimers, as those of Al and Ga do strongly. Plane-wave PAW DFT, with no zero-point terms. Learned potentials proposed the structures, r²SCAN+rVV10 converged them, and any other method is a single point on those. RPBE has no dispersion term, so can put a state that dispersion binds, as it does a large adsorbed molecule, far too high. This sort of step hasn't been checked against measurements on surfaces. With two or more ligands on the atom, one search alone can miss a far lower form. "], "members": [{"member": "amorphous Al₂O₃ with 7.2 F per nm²", "note": "[Al with 2 CO] → [vacancy] + AlF₃(CO)₂. With 2 CO, 1 of the surface's own O has changed site. That state's energy includes this, on which the methods can differ much. With 2 CO, the Al atom has moved 4.5 Å from its site. In r²SCAN+rVV10 the last CO's uptake costs energy. Only forms that hold it on this Al atom were counted, so that state may be a forced one, whose energy includes the cost of opening the site, or a lower form was missed. The bonds that tie the atom to the surface fall from 5 to 4. By a learned potential, the surface with 2 CO on its Al atom is metastable by about 0.9 eV. The whole face can rebuild to a lower form. Its own record lists a doubt.", "r²SCAN+rVV10": 2.1, "HSE06-D3(BJ)": 1.84, "rev-vdW-DF2": 1.37, "RPBE": -0.52, "ωB97M-V": 1.89}, {"member": "fluorinated α-Al₂O₃(0001), with 10.2 F per nm²", "note": "[Al with 2 CO] → [vacancy] + AlF₃(CO)₂. It starts from a rebuilt surface, 0.97 eV below the prepared one in r²SCAN+rVV10, in which the Al atom has moved 5.5 Å and has 3 F and 3 O as neighbours. With 2 CO, 1 of the surface's own F has gone to a new site, and that state's energy includes this, on which the methods can differ much. By a learned potential, the surface with 2 CO on its Al atom is metastable by about 0.2 eV. Its own record lists a doubt.", "r²SCAN+rVV10": 3.95, "HSE06-D3(BJ)": 3.83, "rev-vdW-DF2": 3.48, "RPBE": 2.15, "ωB97M-V": 3.73}, {"member": "fluorinated α-Al₂O₃(0001), with 15.3 F per nm²", "note": "One of its states wasn't found as a sound minimum, though it may have one."}], "agreement": {"margin": 0.03, "all methods but RPBE": {"on_each_member's_sign": {"agree": 2, "disagree": 0}, "on_each_pair's_order": {"agree": 1, "disagree": 0}}, "all methods": {"on_each_member's_sign": {"agree": 1, "disagree": 1}, "on_each_pair's_order": {"agree": 1, "disagree": 0}}, "HSE06-D3(BJ) against r²SCAN+rVV10": {"on_each_member's_sign": {"agree": 2, "disagree": 0}, "on_each_pair's_order": {"agree": 1, "disagree": 0}, "mean_difference": -0.19, "mean_absolute_difference_as_percent_of_the_mean_size": 6.3, "mean_absolute_difference_in_changes_between_members_as_percent_of_their_mean_size": 7.6}, "rev-vdW-DF2 against r²SCAN+rVV10": {"on_each_member's_sign": {"agree": 2, "disagree": 0}, "on_each_pair's_order": {"agree": 1, "disagree": 0}, "mean_difference": -0.6, "mean_absolute_difference_as_percent_of_the_mean_size": 19.8, "mean_absolute_difference_in_changes_between_members_as_percent_of_their_mean_size": 14.1}, "ωB97M-V against r²SCAN+rVV10": {"on_each_member's_sign": {"agree": 2, "disagree": 0}, "on_each_pair's_order": {"agree": 1, "disagree": 0}, "mean_difference": -0.215, "mean_absolute_difference_as_percent_of_the_mean_size": 7.1, "mean_absolute_difference_in_changes_between_members_as_percent_of_their_mean_size": 0.5}, "RPBE against r²SCAN+rVV10": {"on_each_member's_sign": {"agree": 1, "disagree": 1}, "on_each_pair's_order": {"agree": 1, "disagree": 0}, "mean_difference": -2.21, "mean_absolute_difference_as_percent_of_the_mean_size": 73.1, "mean_absolute_difference_in_changes_between_members_as_percent_of_their_mean_size": 44.3}}}, {"quantity": "the energy of the whole removal from this site, in eV", "methods_and_checks": ["A model of a step in thermal atomic layer etching. Materials and reagents are varied systematically, so this pair needn't be a known or workable etch. Each value is the energy of its equation's right side less the left, so a large positive one is a very unfavourable step. What isn't in square brackets is a gas. Each gas is the one written molecule, though some would condense or form dimers, as those of Al and Ga do strongly. Plane-wave PAW DFT, with no zero-point terms. Learned potentials proposed the structures, r²SCAN+rVV10 converged them, and any other method is a single point on those. RPBE has no dispersion term, so can put a state that dispersion binds, as it does a large adsorbed molecule, far too high. This sort of step hasn't been checked against measurements on surfaces. With two or more ligands on the atom, one search alone can miss a far lower form. "], "members": [{"member": "amorphous Al₂O₃ with 7.2 F per nm²", "note": "[surface] + 2 CO → [vacancy] + AlF₃(CO)₂. The whole face can rebuild to a lower form. Its own record lists a doubt.", "r²SCAN+rVV10": 2.15, "HSE06-D3(BJ)": 2.14, "rev-vdW-DF2": 1.78, "RPBE": 1.04, "ωB97M-V": 2.19}, {"member": "fluorinated α-Al₂O₃(0001), with 10.2 F per nm²", "note": "[surface] + 2 CO → [vacancy] + AlF₃(CO)₂. It starts from a rebuilt surface, 0.97 eV below the prepared one in r²SCAN+rVV10, in which the Al atom has moved 5.5 Å and has 3 F and 3 O as neighbours. Its own record lists a doubt.", "r²SCAN+rVV10": 3.29, "HSE06-D3(BJ)": 3.22, "rev-vdW-DF2": 2.9, "RPBE": 2.15, "ωB97M-V": 3.33}, {"member": "fluorinated α-Al₂O₃(0001), with 15.3 F per nm²", "note": "[surface] + 2 CO → [vacancy] + AlF₃(CO)₂. Its own record lists a doubt.", "r²SCAN+rVV10": 3.69, "HSE06-D3(BJ)": 3.53, "rev-vdW-DF2": 3.02, "RPBE": 1.74, "ωB97M-V": 3.7}], "agreement": {"margin": 0.03, "all methods but RPBE": {"on_each_member's_sign": {"agree": 3, "disagree": 0}, "on_each_pair's_order": {"agree": 3, "disagree": 0}}, "all methods": {"on_each_member's_sign": {"agree": 3, "disagree": 0}, "on_each_pair's_order": {"agree": 2, "disagree": 1}}, "HSE06-D3(BJ) against r²SCAN+rVV10": {"on_each_member's_sign": {"agree": 3, "disagree": 0}, "on_each_pair's_order": {"agree": 3, "disagree": 0}, "mean_difference": -0.08, "mean_absolute_difference_as_percent_of_the_mean_size": 2.6, "mean_absolute_difference_in_changes_between_members_as_percent_of_their_mean_size": 9.7}, "rev-vdW-DF2 against r²SCAN+rVV10": {"on_each_member's_sign": {"agree": 3, "disagree": 0}, "on_each_pair's_order": {"agree": 3, "disagree": 0}, "mean_difference": -0.477, "mean_absolute_difference_as_percent_of_the_mean_size": 15.7, "mean_absolute_difference_in_changes_between_members_as_percent_of_their_mean_size": 19.5}, "ωB97M-V against r²SCAN+rVV10": {"on_each_member's_sign": {"agree": 3, "disagree": 0}, "on_each_pair's_order": {"agree": 3, "disagree": 0}, "mean_difference": 0.03, "mean_absolute_difference_as_percent_of_the_mean_size": 1.0, "mean_absolute_difference_in_changes_between_members_as_percent_of_their_mean_size": 1.9}, "RPBE against r²SCAN+rVV10": {"on_each_member's_sign": {"agree": 3, "disagree": 0}, "on_each_pair's_order": {"agree": 2, "disagree": 1}, "mean_difference": -1.4, "mean_absolute_difference_as_percent_of_the_mean_size": 46.0, "mean_absolute_difference_in_changes_between_members_as_percent_of_their_mean_size": 54.5}}}]}